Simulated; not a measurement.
{"formula": "Fr2RbTaPo4", "space_group": "I-42m", "property": "band gap", "method": {"name": "HSE06, without phonons or spin–orbit coupling, but for the values that name the coupling", "program": "dft", "known_error": "We have no test against measurement on compounds of Po or At, and in our tests on 56 of Tl, Pb or Bi, HSE06 without spin–orbit coupling missed the measured gap by 0.5 eV on average, and was usually too wide."}, "notes": ["The change that spin–orbit coupling makes to the gap is from HSE06 made self-consistent with it.", "In our tests on 16 gaps under 4 eV, HSE06 with the coupling was 0.2 eV narrower than measured on average, and it can be 1 eV narrower in an ionic crystal.", "Coordinates of k are in the reciprocal axes of the conventional cell.", "The remaining notes are on the crystal's structure and ground state.", "One compound that might be among its lowest competing phases, Ta₂₁Po₁₃ (structure by analogy, space group P6mm, with 136 atoms in its primitive cell), went uncalculated, so the energy above the hull may be too low.", "Nearly all the compounds of Fr and Po from which the hull is built are copies of like elements' compounds, so a missing competing phase is likelier than usual."], "values": {"band_gap_eV": 1.83, "gap_type": "direct", "valence_top_at": "zone-boundary point k = (1, 0, 0)", "conduction_bottom_at": "zone-boundary point k = (1, 0, 0)", "least_direct_gap_eV": 1.83, "band_gap_with_spin_orbit_eV": 1.34, "least_direct_gap_with_spin_orbit_eV": 1.34}, "structure": {"cell": {"a": 9.407, "c": 8.834}, "sites": [["Fr", "4c", 0, 0.5, 0], ["Rb", "2a", 0, 0, 0], ["Ta", "2b", 0, 0, 0.5], ["Po", "8i", 0.1665, 0.1665, 0.3232]], "relaxed_in": "r²SCAN+rVV10", "starting_structure": "a guess, made by putting other elements into another crystal's structure, with its cell estimated from like compounds, by learned potentials and a fit to DFT's volumes"}, "ground_state": {"method": "r²SCAN+rVV10", "program": "dft", "energy_above_hull_meV_per_atom": 27, "band_gap_eV": 1.44, "band_gap_with_spin_orbit_eV": 1.0, "magnetic_order": "none"}, "run_times": {"this_property": ["HSE06 single point with band energies (8 atoms, 45 k-points, bands at 4 k-points): 33 s on 32 vCPUs (Intel Xeon).", "HSE06 single point (8 atoms, 16 k-points): 15 s on 16 vCPUs (Intel Xeon).", "HSE06+SOC single point (8 atoms, 16 k-points): 3.8 min on 32 vCPUs (Intel Xeon).", "Together these used 2.4 vCPU-hours."]}}